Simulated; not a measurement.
{"series": "Local modes of Ge_Si–C_i in silicon, by charge", "what_changes": "the charge", "about": "These values are gathered from the members' own records, and the series may have further members that aren't given here. A pair of members is compared in the methods that have both. The methods disagree on it if two put it in opposite orders, each by more than any stated margin, and it's otherwise too close to tell if one is within that margin. Signs are counted likewise. A percentage is null where the mean size is within the margin. Agreement between methods doesn't show that they're right.", "quantities": [{"quantity": "the harmonic wavenumber of the highest local vibrational mode of the defect's light atoms and their neighbours, in cm⁻¹", "methods_and_checks": ["Plane-wave PAW DFT in VASP, by finite displacements, in cells of 64 to 224 sites. Each method relaxes the defect itself, on one fixed lattice. A mode counts as local only outside the host's phonon bands, so a defect with none may still vibrate faster than one whose mode lies in a gap between them. Another method's value is for the mode that is highest in r²SCAN, though it may not be that method's own highest. It's r²SCAN's value times their ratio, which may be from a smaller cell or fewer k-points. A small v is a vacancy. For modes of heavier atoms, r²SCAN passed a check against 45 measured lines in semiconductors, with none in an oxide. It found no mode for one. Its harmonic values of the rest were 2.0% off on average and 9% at worst, and its changes between defects in one host were 8% off, with the right sign in 269 of the 270 that were over 3%. HSE06 was about 2% off, and PBEsol and RPBE 3 to 4% too low."], "members": [{"member": "-1", "note": "In r²SCAN it lies 92% above the host's phonon bands. The light atom with the largest share is C (82%), which is nearest to Si at 1.76 Å and Si at 1.79 Å.", "r²SCAN": 999.0, "HSE06": 1005.0, "PBEsol": 981.0, "RPBE": 983.0}, {"member": "0", "note": "In r²SCAN it lies 84% above the host's phonon bands. The light atom with the largest share is C (81%), which is nearest to Si at 1.73 Å and Si at 1.80 Å.", "r²SCAN": 957.0, "HSE06": 959.0, "PBEsol": 952.0, "RPBE": 949.0}, {"member": "+1", "note": "In r²SCAN it lies 69% above the host's phonon bands. The light atom with the largest share is C (76%), which is nearest to Si at 1.77 Å and Si at 1.84 Å.", "r²SCAN": 879.0, "HSE06": 886.0, "PBEsol": 837.0, "RPBE": 881.0}], "agreement": {"margin": 10.0, "all methods": {"on_each_member's_sign": {"agree": 3, "disagree": 0}, "on_each_pair's_order": {"agree": 3, "disagree": 0}}, "HSE06 against r²SCAN": {"on_each_member's_sign": {"agree": 3, "disagree": 0}, "on_each_pair's_order": {"agree": 3, "disagree": 0}, "mean_difference": 5.0, "mean_absolute_difference_as_percent_of_the_mean_size": 0.5, "mean_absolute_difference_in_changes_between_members_as_percent_of_their_mean_size": 4.2}, "PBEsol against r²SCAN": {"on_each_member's_sign": {"agree": 3, "disagree": 0}, "on_each_pair's_order": {"agree": 3, "disagree": 0}, "mean_difference": -21.7, "mean_absolute_difference_as_percent_of_the_mean_size": 2.3, "mean_absolute_difference_in_changes_between_members_as_percent_of_their_mean_size": 30.8}, "RPBE against r²SCAN": {"on_each_member's_sign": {"agree": 3, "disagree": 0}, "on_each_pair's_order": {"agree": 3, "disagree": 0}, "mean_difference": -7.33, "mean_absolute_difference_as_percent_of_the_mean_size": 0.9, "mean_absolute_difference_in_changes_between_members_as_percent_of_their_mean_size": 15.0}}}]}